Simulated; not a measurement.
{"formula": "CsGd3CCl6", "space_group": "C2/m", "property": "magnetic ground state among collinear orders", "method": {"name": "r²SCAN+rVV10", "program": "dft", "known_error": "On compounds whose moments are Gd's in our tests, it told rightly whether a magnet has a net moment or is an antiferromagnet in 74 of 88, and gave a net moment to 14 of the 68 antiferromagnets. Its competing phases and elements may have used any of our builds. Put on one zero, their energies agreed within 0.13 meV per atom in nine of ten, but about one magnetic run in fifty ended in another state."}, "notes": ["The moments are spins alone, and a site's is that within a sphere whose radius is about 0.4 of its atom's shortest bond.", "A label such as Gd3 counts that element's sites, in the structure's order."], "caution": "Some of these results are doubtful; see the notes after them.", "values": {"magnetic_order": "antiferromagnetic", "kind_of_order_is_decided_in_this_method": false, "net_moment_μB_per_formula_unit": 0.0, "site_moments_μB": {"Gd3": [6.99, -6.99], "Gd2": [7.0, -7.0], "Gd1": [6.83, -6.83]}, "list_of_orders": [{"order": "spins opposed in none of the Gd2–Gd3 pairs at 3.33 Å, all at 3.38 Å, all of the Gd2–Gd2 pairs at 4.03 Å, none of the Gd1–Gd1 pairs at 4.82 Å, none of the Gd2–Gd3 pairs at 5.60 Å, all at 5.64 Å, half of the Gd1–Gd2 pairs at 5.72 Å and all of the Gd1–Gd1 pairs at 5.85 Å", "energy_meV_per_magnetic_atom": -31}, {"order": "the ground state's order (spins opposed in none of the Gd2–Gd3 pairs at 3.33 Å, all at 3.38 Å, all of the Gd2–Gd2 pairs at 4.03 Å, all of the Gd1–Gd1 pairs at 4.82 Å, none of the Gd2–Gd3 pairs at 5.60 Å, all at 5.64 Å, half of the Gd1–Gd2 pairs at 5.72 Å and all of the Gd1–Gd1 pairs at 5.85 Å)", "energy_meV_per_magnetic_atom": -31}, {"order": "spins opposed in none of the Gd2–Gd3 pairs at 3.33 Å, all at 3.38 Å, all of the Gd2–Gd2 pairs at 4.03 Å, none of the Gd1–Gd1 pairs at 4.82 Å, none of the Gd2–Gd3 pairs at 5.60 Å, all at 5.64 Å, half of the Gd1–Gd2 pairs at 5.72 Å and none of the Gd1–Gd1 pairs at 5.85 Å", "energy_meV_per_magnetic_atom": -30}, {"order": "spins opposed in none of the Gd2–Gd3 pairs at 3.33 Å, all at 3.38 Å, none of the Gd2–Gd2 pairs at 4.03 Å, half of the Gd1–Gd1 pairs at 4.82 Å, all of the Gd2–Gd3 pairs at 5.60 Å, all at 5.64 Å, all of the Gd1–Gd2 pairs at 5.72 Å and all of the Gd1–Gd1 pairs at 5.85 Å", "energy_meV_per_magnetic_atom": -29}, {"order": "parallel spins", "energy_meV_per_magnetic_atom": 0}]}, "structure": {"cell": {"a": 8.298, "b": 16.56, "c": 8.479, "beta": 91.87}, "sites": [["Cs", "4g", 0, 0.1585, 0], ["Gd", "4h", 0, 0.3234, 0.5], ["Gd", "4i", 0.2296, 0, 0.585], ["Gd", "4i", 0.4138, 0, 0.2302], ["C", "4h", 0, 0.457, 0.5], ["Cl", "4i", 0.0915, 0, 0.2878], ["Cl", "4i", 0.2895, 0, 0.9055], ["Cl", "8j", 0.1079, 0.3357, 0.8135], ["Cl", "8j", 0.1853, 0.1661, 0.604]], "relaxed_in": "r²SCAN+rVV10", "starting_structure": "a guess, made by putting other elements into another crystal's structure, and relaxing or resizing it with learned potentials"}, "ground_state": {"method": "r²SCAN+rVV10", "program": "dft", "energy_above_hull_meV_per_atom": 0}, "notes_on_the_results": {"notes": ["By their coarse meshes of k-points, the list's energies can be several meV off.", "The crystal's relaxation moved far from the starting structure.", "The crystal's relaxation began in space group P-1 with 22 atoms in the primitive cell, and ended within 0.03 Å of the higher symmetry of space group C2/m.", "The magnetic order is undecided, since the lowest states are too close to rank with confidence. One of them has a net moment of 7.0 μB per formula unit, and the values are for another. Spins are parallel out to 3.30 Å, and opposed in all of the Gd2–Gd3 pairs at 3.42 Å and in half of the Gd1–Gd3 pairs at 3.77 Å. The spins form alternating (1 −1 1) layers, 1.0 to 2.0 Å apart. The pairs that Cl bridges at over 140° are Gd–Cl–Gd at 5.61 Å (169°), all parallel; Gd–Cl–Gd at 5.63 Å (170°), all opposed; and Gd–Cl–Gd at 5.72 Å (150°), half opposed.", "No state is clearly lower than this one, of those found from 48 collinear starts. The list's distances and energies, per Gd, are from rougher runs with fewer k-points, on the structure relaxed from parallel spins. With the two compared states relaxed and with the full k-points, this state lies 32 meV per Gd below parallel spins. The list leaves out further states, from −29 up.", "At its size, the gap in r²SCAN+rVV10 is typically 20 to 40% too narrow, by our tests, and can be under half the real one."]}}